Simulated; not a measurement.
{"formula": "Mg3Ir2Si", "space_group": "Fd-3m", "property": "plasma frequency and Fermi velocity", "method": {"name": "r²SCAN", "program": "The DFT code and BoltzTraP2 26.3.1", "known_error": "In our tests on 28 metals, its plasma frequencies missed the measured ones by 13% in the median and were mostly too high, most of all in the magnets Fe and FeSn, at 1.7 and 2.6 times the measured."}, "notes": ["BoltzTraP2 interpolated the bands from 897 irreducible k-points. The sums over the Fermi surface are at 300 K, without spin–orbit coupling. The plasma frequency is Drude's, unscreened. All electrons are taken to have one mean free path λ, which isn't calculated. Correlations that make electrons heavier are left out."], "structure": {"origin_choice": 2, "cell": {"a": 11.582}, "sites": [["Mg", "48f", 0.4254, 0.125, 0.125], ["Ir", "32e", 0.2117, 0.2117, 0.2117], ["Si", "16c", 0, 0, 0]], "relaxed_in": "r²SCAN", "starting_structure": "a guess, made by putting other elements into another crystal's structure, and relaxing or resizing it with learned potentials"}, "values": {"plasma_frequency_eV": 2.89, "rms_fermi_velocity_1e5_m_per_s": 4.35, "resistivity_times_mean_free_path_1e-16_ohm_m2": 26.4}, "ground_state": {"method": "r²SCAN", "program": "dft", "energy_above_hull_meV_per_atom": 0, "magnetic_order": "none"}, "notes_on_the_results": {"notes": ["On their own k-mesh, these sums have 0.27 states per eV and atom at the Fermi level."]}, "run_times": {"this_property": ["r²SCAN single point with band energies, 12 runs (24 atoms, 5×5×5 k-mesh): from 8 s (bands at 29 k-points) to 40 s (bands at 449 k-points) on 16 vCPUs, summing to 5.2 min.", "BoltzTraP2, band interpolation and Boltzmann transport, 6 runs (24 atoms, 8 bands): from 4 s (16 irreducible k-points) to 15 s (897 irreducible k-points) on 4 vCPUs (Intel Xeon), summing to 37 s.", "Together these used 85 vCPU-minutes."]}}